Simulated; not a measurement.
{"formula": "LiRaGaF6", "space_group": "P312", "property": "effective masses", "method": {"name": "r²SCAN without spin–orbit coupling or phonons, as the bare bands' conductivity masses, averaged over each edge's carriers at 300 K", "program": "The DFT code and BoltzTraP2 26.3.1"}, "notes": ["A carrier's mass is the harmonic mean over directions.", "The distance to the next band is the least at one k-point, among the states within 0.1 eV of the edge.", "Spin–orbit coupling on its heavy atoms can change the masses markedly.", "Coordinates of k are in the reciprocal axes of the conventional cell.", "The remaining notes are on the crystal's structure and ground state.", "Nearly all the compounds of Ra from which the hull is built are copies of like elements' compounds, so a missing competing phase is likelier than usual.", "The gap of a halide in r²SCAN is typically 25 to 35% too narrow, by our tests.", "With spin–orbit coupling a gap in r²SCAN is usually too narrow, so it needn't be nearer the real one than the gap without."], "caution": "Some of these results are doubtful; see the notes after them.", "values": {"electron_mass_mₑ": 0.52, "electron_masses_by_direction_mₑ": {"in the ab plane": 0.52, "along c": 0.53}, "electron_density_of_states_mass_mₑ": 0.52, "effective_density_of_conduction_states_at_300_K_per_cm3": 9.3e+18, "conduction_bottom_at": "Γ", "distance_to_the_next_conduction_band_eV": 2.49, "hole_mass_mₑ": 4.2, "hole_masses_by_direction_mₑ": {"in the ab plane": 4.4, "along c": 3.9}, "hole_density_of_states_mass_mₑ": 15, "effective_density_of_valence_states_at_300_K_per_cm3": 1.4e+21, "valence_top_at": "near k = (0.25, −0.12, 0.08)", "distance_to_the_next_valence_band_eV": 0.0}, "structure": {"cell": {"a": 5.251, "c": 5.695}, "sites": [["Li", "1a", 0, 0, 0], ["Ra", "1d", "1/3", "2/3", 0.5], ["Ga", "1e", "2/3", "1/3", 0], ["F", "6l", 0.352, 0.0642, 0.8067]], "relaxed_in": "r²SCAN", "starting_structure": "a guess, made by putting other elements into another crystal's structure, with its cell estimated from like compounds, by learned potentials and a fit to DFT's volumes"}, "ground_state": {"method": "r²SCAN", "program": "dft", "energy_above_hull_meV_per_atom": 23, "magnetic_order": "none"}, "notes_on_the_results": {"on_the_method": {"known_error": "We have no test on bands as narrow as its holes', whose masses depend strongly on the functional, and whose real carriers often hop as small polarons, while in our tests the electrons' masses of 12 semiconductors were 8% off HSE06's."}}, "run_times": {"this_property": ["r²SCAN single point with band energies, 3 runs (9 atoms, 81 k-points): from 8 s (bands at 1 k-point) to 31 s (bands at 65 k-points) on 4 vCPUs (Intel Xeon), summing to 52 s.", "r²SCAN single point with band energies, 3 runs (9 atoms, 81 k-points): from 15 s (bands at 291 k-points) to 30 s (bands at 320 k-points) on 16 vCPUs (Intel Xeon), summing to 71 s.", "BoltzTraP2, band interpolation and Boltzmann transport (9 atoms, 8 bands, 345 irreducible k-points): 10 s on 4 vCPUs (AMD EPYC).", "Together these used 23 vCPU-minutes."]}}